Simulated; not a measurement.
{"material": "R-3m KErTe₂(10-14) on C2/c Y₂SiO₅(20-1)", "family": "junctions of semiconductors and insulators", "design": {"substrate": "Y2SiO5", "film": "KErTe2", "fit": 1}, "method": "One abrupt interface between two stoichiometric slabs in vacuum, at 0 K, with the film strained to the substrate. Indices are on the axes of each space group's standard setting. Each crystal was relaxed beforehand in r²SCAN+rVV10 in VASP. The learned potential PET-MAD ranked its faces and endings, and with D3 chose the arrangement, and but for magnetic metals and some other magnets set the film's thinning and inner displacements and each slab's far face, which DFT holds as they are. r²SCAN+rVV10 in our DFT code (PAW, 480 eV, dipole correction) relaxed up to 6 Å on each side of the interface, and the same atoms of each slab alone, for up to three pairs of endings. The values are those of the pair with the highest work of separation less the cost of its two cuts, which is the potential's less what the bare slabs gain in DFT. Band edges are those of the unstrained bulk crystals in HSE06, plus any spin–orbit shift from r²SCAN in VASP, lined up by the atoms' potentials in each slab's middle, and followed to the interface along any field there.", "check_against_measurements": {"summary": "The valence offsets were compared with published measurements on 103 pairs, whatever face was measured, and the conduction offsets on 40, many of them derived from measured gaps. They were 0.91 and 0.93 eV off (root mean square). Half of the valence offsets were within 0.38 eV, but 19 missed by over 1 eV, and the worst by 3.9 eV. Sorted afterwards, those with a face that is said to be made neutral by a partly filled plane, or with a warning of a field, did no better than predicting no change, and those with a gap of over 6 eV were about 1.2 eV off. The work and the dipole are unchecked. About a fifth of the library was added after this comparison: most of its magnets, ordered alloys and semimetals, every crystal of over 24 atoms, and those with Pr, Nd or a noble gas.", "properties": {"valence offset": {"bar": "missed, with a mean error in a change of 0.92 eV, against a bar of 0.35 and 1.76 for predicting no change", "least_change_taken_as_resolved": "0.95 eV"}, "conduction offset": {"bar": "missed, with a mean error in a change of 0.70 eV, against a bar of 0.35 and 1.42 for predicting no change", "least_change_taken_as_resolved": "0.95 eV"}}}, "known_limit": "Where our DFT code holds a lanthanide's 4f shell in the core, it uses pslibrary's PAW files with an added f projector. That projector was set by agreement with VASP, so a repeat in VASP isn't wholly independent. Our DFT code often warns that a k-mesh, which is shifted off Γ, lacks the crystal's symmetry. For 107 bulk crystals with that warning, the HSE06 gaps were within 0.1 eV of VASP's. Its effect on the slabs is untested.", "warnings": ["The 4f electrons of Er are held in the core, as for a trivalent atom, by pslibrary's PAW files with an added f projector that was set by agreement with VASP.", "Only those faces of Y₂SiO₅ that have small cells were tried, so it may have one of lower energy.", "Nothing tests how far the two crystals would react in time, or whether this interface could be grown. Other faces, endings or oxygen contents can give very different values."], "substrate": {"formula": "Y2SiO5", "space_group": "C2/c", "lattice_lengths_A": [14.412, 6.704, 10.377], "face": "(20-1)", "cells_in_the_ending": 1, "outer_planes_before_relaxing": "O, YO at 1.0 Å, YSiO₂ at 1.5 Å, O at 1.6 Å", "on_the_relaxed_bare_face": "each element's outermost atom lies at a depth of 0.0 Å for O, 0.9 Å for Y and 1.1 Å for Si", "hse06_gap_eV": 6.56, "r2scan_rvv10_gap_without_spin_orbit_coupling_eV": 5.42, "spin_orbit_coupling_included": true, "bare_ionisation_energy_eV": 7.45, "bare_electron_affinity_eV": 0.89}, "film": {"formula": "KErTe2", "space_group": "R-3m", "lattice_lengths_A": [4.428, 4.428, 24.321], "face": "(10-14)", "cells_in_the_ending": 1, "outer_planes_before_relaxing": "KErTe, Te at 0.3 Å", "on_the_relaxed_bare_face": "each element's outermost atom lies at a depth of 0.0 Å for Te, 0.1 Å for K and 0.5 Å for Er", "note": "The lattice lengths are the unstrained crystal's, and the bare levels the strained film's.", "hse06_gap_eV": 1.65, "r2scan_rvv10_gap_without_spin_orbit_coupling_eV": 1.6, "spin_orbit_coupling_included": true, "bare_ionisation_energy_eV": 4.6, "bare_electron_affinity_eV": 2.96}, "fit": "4 cells of KErTe₂(10-14) on 3 of Y₂SiO₅(20-1), with [4-40-1] along [132], in 179.8 Å² and 384 atoms; the film is strained by +4.9% and +0.9% in the plane and −0.9% along its normal", "values": {"valence_offset_eV": 3.25, "conduction_offset_eV": -1.66, "work_of_separation_J_per_m2": 0.78, "shortest_distance_across_A": 2.02, "interface_dipole_eV": 0.41, "alignment": "straddling (type I), with the lower conduction edge in KErTe₂ and the higher valence edge in KErTe₂"}, "standard_errors": {}, "definitions": {"valence_offset_eV": "The film's valence edge less the substrate's.", "conduction_offset_eV": "The film's conduction edge less the substrate's.", "work_of_separation_J_per_m2": "The energy to part the interface into two relaxed slabs, with the film still strained.", "shortest_distance_across_A": "The shortest distance between an atom of the substrate and one of the film.", "interface_dipole_eV": "How far joining raises the film's levels against the substrate's, from where a common vacuum level puts them."}, "search": ["the learned potential PET-MAD, with D3's dispersion, relaxed 32 placings, and has a work of separation of 0.78 J/m² for this one", "Y₂SiO₅ ends, before relaxing and in one cell of its face, in O, YO at 1.0 Å, YSiO₂ at 1.5 Å, O at 1.6 Å", "KErTe₂ ends, before relaxing and in one cell of its face, in KErTe, Te at 0.3 Å", "the potential has no spin, and was given Y in place of Er"], "other_endings": [], "bonding": "shortest distance across 2.02 Å (Er–O, the film's atom first); contacts within 1.17 times their covalent radii and 0.7 Å of both atoms' shortest: Er–O 1.7 per nm² at 2.02–2.18 Å, K–O 1.7 per nm² at 2.46–2.91 Å, Te–Y 3.3 per nm² at 3.19–3.77 Å, K–Y 1.1 per nm² at 3.50–4.15 Å, Er–Y 0.6 per nm² at 3.71 Å", "structure": {"cell_A": [[-10.056, -8.938, 0.0], [10.056, -8.938, 0.0], [0.0, 0.0, 53.76]], "symbols": "O O Y O Si Y O O O O Y Si O Y O O O O Y O Si Y O O O O Y Si O Y O O O O Y O Si Y O O O O Y Si O Y O O O O Y O Si Y O O O O Y Si O Y O O O O Y O Si Y O O O O Y Si O Y O O O O Y O Si Y O O O O Y Si O Y O O O O Y O Si Y O O O O Y Si O Y O O O O Y O Si Y O O O O Y Si O Y O O O O Y O Si Y O O O O Y Si O Y O O O O Y O Si Y O O O O Y Si O Y O O O O Y O Si Y O O O O Y Si O Y O O O O Y O Si Y O O O O Y Si O Y O O O O Y O Si Y O O O O Y Si O Y O O O O Y O Si Y O O O O Y Si O Y O O O O Y O Si Y O O O O Y Si O Y O O O O Y O Si Y O O O O Y Si O Y O O O O Y O Si Y O O O O Y Si O Y O O O O Y O Si Y O O O O Y Si O Y O O Te K Er Te Te K Er Te Te K Er Te Te K Er Te Te K Er Te Te K Er Te Te K Er Te Te K Er Te Te K Er Te Te K Er Te Te K Er Te Te K Er Te Te K Er Te Te K Er Te Te K Er Te Te K Er Te Te K Er Te Te K Er Te Te K Er Te Te K Er Te Te K Er Te Te K Er Te Te K Er Te Te K Er Te", "substrate_atoms": 288, "positions_from_the_learned_potential_A": [[-0.22, -8.02, 7.29], [-3.0, -3.13, 7.85], [4.96, -12.64, 8.23], [4.93, -10.37, 8.25], [-0.6, -6.99, 8.45], [7.07, -9.89, 8.42], [9.23, -9.16, 8.67], [0.23, -5.55, 8.33], [-0.17, -2.81, 9.27], [0.08, -7.75, 9.78], [2.27, -7.0, 9.31], [3.66, -10.17, 9.24], [-2.13, -6.59, 8.92], [-1.9, -4.18, 9.4], [-4.11, -4.79, 9.78], [7.51, -11.02, 10.4], [4.19, -9.66, 10.69], [-3.96, -7.1, 11.35], [-1.64, -7.68, 11.49], [-1.9, -5.08, 11.67], [7.29, -10.65, 11.95], [-4.17, -4.9, 12.02], [0.49, -3.97, 12.12], [6.63, -9.19, 12.23], [0.01, -6.52, 12.58], [6.27, -11.73, 12.61], [4.2, -10.76, 12.69], [-0.61, -5.01, 12.71], [-1.41, -1.64, 12.9], [1.71, -8.02, 13.1], [-2.7, -8.56, 13.3], [-4.33, -5.97, 13.97], [-0.98, -4.57, 14.22], [0.65, -1.98, 14.88], [-1.64, -2.53, 15.09], [1.94, -8.9, 15.28], [-3.96, -5.53, 15.48], [-2.5, -8.72, 15.49], [-0.44, -7.76, 15.58], [-3.34, -4.03, 15.61], [6.7, -10.31, 16.11], [-2.91, -6.58, 16.14], [-0.85, -5.62, 16.23], [0.61, -8.81, 16.25], [1.41, -5.44, 16.44], [4.99, -11.81, 16.64], [-0.65, -3.42, 16.84], [4.33, -9.76, 17.51], [0.98, -8.37, 17.76], [-0.65, -5.78, 18.42], [1.64, -6.32, 18.63], [4.77, -12.69, 18.82], [3.96, -9.32, 19.02], [-0.85, -3.58, 19.03], [-2.91, -2.61, 19.12], [-3.36, -7.82, 19.15], [-3.34, -5.17, 19.65], [-0.44, -1.44, 19.68], [7.55, -9.41, 19.77], [-3.96, -3.66, 19.79], [5.29, -9.23, 19.98], [-1.64, -6.67, 20.17], [0.65, -7.21, 20.38], [-0.98, -4.62, 21.05], [5.72, -12.16, 21.29], [7.35, -9.57, 21.96], [5.06, -10.11, 22.17], [-1.41, -7.55, 22.36], [-0.58, -4.18, 22.54], [0.87, -7.4, 22.56], [-3.77, -6.47, 22.68], [0.04, -2.68, 22.64], [9.97, -8.9, 23.0], [0.48, -5.23, 23.2], [-4.11, -4.32, 23.21], [-2.71, -7.49, 23.37], [-1.87, -4.09, 23.56], [-1.62, -1.51, 23.73], [6.09, -11.05, 23.89], [0.81, -8.45, 24.58], [-2.36, -7.06, 24.88], [-3.97, -4.44, 25.43], [-1.7, -4.95, 25.76], [-2.03, -2.5, 26.1], [0.5, -7.95, 26.09], [5.71, -11.21, 25.95], [0.25, -1.36, 25.44], [-0.05, -6.41, 26.25], [0.21, -3.66, 26.75], [6.02, -9.09, 26.43], [-2.7, -8.03, 26.92], [-0.51, -2.18, 26.65], [1.89, -7.75, 26.9], [1.75, -5.46, 27.22], [-2.73, -5.93, 27.38], [-0.22, -1.22, 27.9], [6.48, -8.02, 7.29], [-6.35, -12.07, 7.85], [1.61, -3.7, 8.23], [1.58, -1.43, 8.25], [6.11, -6.99, 8.45], [-6.34, -9.89, 8.42], [-4.18, -9.16, 8.67], [-3.12, -14.49, 8.33], [-3.52, -11.74, 9.27], [6.78, -7.75, 9.78], [-1.08, -15.94, 9.31], [0.31, -1.23, 9.24], [4.58, -6.59, 8.92], [-5.26, -13.12, 9.4], [2.59, -4.79, 9.78], [-5.9, -11.02, 10.4], [-9.22, -9.66, 10.69], [2.74, -7.1, 11.35], [5.07, -7.68, 11.49], [4.8, -5.08, 11.67], [-6.11, -10.65, 11.95], [2.54, -4.9, 12.02], [-2.87, -12.91, 12.12], [-6.78, -9.19, 12.23], [6.71, -6.52, 12.58], [2.91, -2.79, 12.61], [0.85, -1.82, 12.69], [-3.96, -13.95, 12.71], [-4.77, -10.58, 12.9], [8.41, -8.02, 13.1], [4.0, -8.56, 13.3], [2.37, -5.97, 13.97], [-4.33, -13.51, 14.22], [-2.7, -10.92, 14.88], [-4.99, -11.46, 15.09], [8.64, -8.9, 15.28], [2.74, -5.53, 15.48], [4.2, -8.72, 15.49], [6.27, -7.76, 15.58], [3.36, -4.03, 15.61], [-6.71, -10.31, 16.11], [3.79, -6.58, 16.14], [5.86, -5.62, 16.23], [7.32, -8.81, 16.25], [-1.94, -14.38, 16.44], [1.64, -2.87, 16.64], [-4.0, -12.36, 16.84], [-9.07, -9.76, 17.51], [7.69, -8.37, 17.76], [6.06, -5.78, 18.42], [-1.71, -15.26, 18.63], [1.41, -3.76, 18.82], [-9.44, -9.32, 19.02], [-4.2, -12.52, 19.03], [-6.27, -11.55, 19.12], [3.34, -7.82, 19.15], [3.36, -5.17, 19.65], [-3.79, -10.38, 19.68], [-5.86, -9.41, 19.77], [2.74, -3.66, 19.79], [-8.12, -9.23, 19.98], [5.06, -6.67, 20.17], [7.35, -7.21, 20.38], [-4.33, -13.56, 21.05], [2.37, -3.22, 21.29], [-6.06, -9.57, 21.96], [-8.35, -10.11, 22.17], [5.29, -7.55, 22.36], [-3.94, -13.16, 22.56], [7.6, -7.39, 22.54], [2.94, -6.38, 22.62], [-3.35, -11.64, 22.72], [-3.31, -9.0, 23.28], [-2.84, -14.18, 23.18], [2.53, -4.3, 23.25], [3.95, -7.46, 23.3], [-5.27, -13.15, 23.53], [-5.06, -10.45, 23.67], [-7.34, -11.07, 23.88], [7.68, -8.45, 24.53], [4.19, -7.11, 24.87], [2.7, -4.44, 25.59], [4.91, -5.04, 25.71], [-5.37, -11.39, 25.73], [7.15, -8.01, 25.98], [2.39, -2.2, 25.95], [-3.01, -10.22, 26.37], [6.56, -6.49, 26.03], [-3.43, -12.75, 26.68], [-7.37, -9.01, 26.62], [3.99, -8.24, 26.91], [-4.16, -11.29, 26.82], [8.41, -7.79, 26.98], [-1.83, -14.43, 27.13], [3.96, -6.05, 27.66], [-4.91, -10.91, 28.17], [-6.93, -8.02, 7.29], [0.35, -12.07, 7.85], [-1.75, -12.64, 8.23], [-1.77, -10.37, 8.25], [-7.3, -6.99, 8.45], [0.36, -9.89, 8.42], [2.53, -9.16, 8.67], [3.58, -14.49, 8.33], [3.18, -11.74, 9.27], [-6.63, -7.75, 9.78], [-4.43, -7.0, 9.31], [-3.04, -10.17, 9.24], [1.22, -15.53, 8.92], [1.45, -13.12, 9.4], [-0.76, -13.73, 9.78], [0.81, -11.02, 10.4], [-2.51, -9.66, 10.69], [-0.61, -16.04, 11.35], [-8.34, -7.68, 11.49], [1.45, -14.02, 11.67], [0.59, -10.65, 11.95], [-0.81, -13.84, 12.02], [3.84, -12.91, 12.12], [-0.07, -9.19, 12.23], [-6.7, -6.52, 12.58], [-0.44, -11.73, 12.61], [-2.5, -10.76, 12.69], [2.74, -13.95, 12.71], [1.94, -10.58, 12.9], [-4.99, -8.02, 13.1], [-9.41, -8.56, 13.3], [-0.98, -14.91, 13.97], [2.37, -13.51, 14.22], [4.0, -10.92, 14.88], [1.71, -11.46, 15.09], [-4.77, -8.9, 15.28], [-0.61, -14.47, 15.48], [-9.21, -8.72, 15.49], [-7.14, -7.76, 15.58], [0.01, -12.96, 15.61], [-0.01, -10.31, 16.11], [0.44, -15.52, 16.14], [2.5, -14.55, 16.23], [-6.09, -8.81, 16.25], [-5.29, -5.44, 16.44], [-1.71, -11.81, 16.64], [2.7, -12.36, 16.84], [-2.37, -9.76, 17.51], [-5.72, -8.37, 17.76], [2.7, -14.71, 18.42], [-5.06, -6.32, 18.63], [-1.94, -12.69, 18.82], [-2.74, -9.32, 19.02], [2.5, -12.52, 19.03], [0.44, -11.55, 19.12], [-0.01, -16.76, 19.15], [0.01, -14.1, 19.65], [2.91, -10.38, 19.68], [0.85, -9.41, 19.77], [-0.61, -12.6, 19.79], [-1.41, -9.23, 19.98], [1.71, -15.61, 20.17], [-6.06, -7.21, 20.38], [2.37, -13.56, 21.05], [-0.98, -12.16, 21.29], [0.65, -9.57, 21.96], [-1.64, -10.11, 22.17], [-8.12, -7.55, 22.36], [2.75, -13.11, 22.56], [-5.88, -7.35, 22.56], [-0.39, -15.29, 22.62], [3.34, -11.59, 22.64], [3.26, -8.9, 23.03], [3.86, -14.13, 23.16], [-0.8, -13.22, 23.29], [0.6, -16.39, 23.31], [1.48, -13.03, 23.63], [1.73, -10.42, 23.74], [-0.61, -11.0, 23.94], [-5.86, -8.43, 24.54], [0.85, -16.02, 24.86], [-0.77, -13.29, 25.57], [1.48, -13.97, 25.94], [1.27, -11.5, 26.39], [-6.27, -7.96, 26.04], [-0.95, -11.08, 25.98], [3.46, -10.26, 25.52], [-6.83, -6.42, 26.17], [3.62, -12.62, 26.66], [-0.59, -8.97, 26.78], [0.52, -17.15, 26.87], [2.84, -11.19, 26.72], [-4.88, -7.76, 26.88], [-4.92, -5.45, 27.02], [0.33, -14.99, 27.48], [3.32, -10.31, 28.01], [1.22, -14.96, 46.47], [-1.69, -3.79, 46.37], [3.23, -12.73, 46.0], [5.43, -10.49, 46.14], [3.37, -12.73, 43.04], [0.5, -10.5, 43.05], [5.58, -10.49, 43.04], [-2.32, -3.79, 42.9], [-4.51, -6.01, 39.93], [2.71, -12.75, 39.78], [-2.32, -3.81, 39.78], [-0.13, -10.56, 39.62], [-2.36, -3.77, 36.72], [4.86, -10.52, 36.57], [-0.17, -10.52, 36.57], [2.02, -12.79, 36.41], [-0.13, -15.08, 33.52], [-3.09, -3.78, 33.26], [1.95, -12.73, 33.33], [4.11, -10.5, 33.22], [2.0, -12.95, 30.29], [-0.41, -15.31, 30.2], [-5.84, -6.16, 30.55], [-4.07, -3.8, 29.62], [1.22, -10.49, 46.47], [8.37, -8.26, 46.37], [3.23, -8.26, 46.0], [5.43, -6.02, 46.14], [3.37, -8.26, 43.04], [0.5, -6.03, 43.05], [5.58, -6.02, 43.04], [7.73, -8.26, 42.9], [5.55, -10.47, 39.93], [2.71, -8.28, 39.78], [7.74, -8.28, 39.78], [-0.13, -6.09, 39.62], [7.69, -8.24, 36.72], [4.86, -6.05, 36.57], [-0.17, -6.05, 36.57], [2.02, -8.32, 36.41], [-0.18, -10.51, 33.49], [6.93, -8.23, 33.19], [1.99, -8.21, 33.28], [4.18, -6.02, 33.13], [1.85, -8.03, 30.25], [-0.67, -10.5, 30.11], [3.87, -10.45, 30.1], [6.1, -8.45, 29.74], [1.22, -6.02, 46.47], [-1.69, -12.73, 46.37], [3.23, -3.79, 46.0], [-4.62, -10.49, 46.14], [3.37, -3.79, 43.04], [0.5, -1.56, 43.05], [-4.47, -10.49, 43.04], [-2.32, -12.73, 42.9], [5.55, -6.01, 39.93], [2.71, -3.81, 39.78], [-2.32, -12.75, 39.78], [-0.13, -1.62, 39.62], [-2.36, -12.71, 36.72], [-5.2, -10.52, 36.57], [-0.17, -1.58, 36.57], [2.02, -3.86, 36.41], [-0.22, -5.99, 33.45], [-2.96, -12.85, 33.32], [2.04, -3.88, 33.26], [-5.82, -10.61, 33.23], [2.15, -3.75, 29.96], [-1.14, -5.82, 29.86], [4.37, -6.01, 29.83], [-3.13, -13.2, 29.98], [1.22, -1.55, 46.47], [-1.69, -8.26, 46.37], [-6.82, -8.26, 46.0], [-4.62, -6.02, 46.14], [-6.68, -8.26, 43.04], [0.5, -14.97, 43.05], [-4.47, -6.02, 43.04], [-2.32, -8.26, 42.9], [-4.51, -10.47, 39.93], [-7.34, -8.28, 39.78], [-2.32, -8.28, 39.78], [-0.13, -15.03, 39.62], [-2.36, -8.24, 36.72], [-5.2, -6.05, 36.57], [-0.17, -14.99, 36.57], [-8.04, -8.32, 36.41], [-0.18, -1.62, 33.45], [-2.96, -8.34, 33.4], [-8.03, -8.41, 33.33], [-5.87, -6.08, 33.42], [-7.8, -8.44, 30.19], [-1.12, -1.65, 30.15], [-5.5, -10.6, 30.09], [-3.51, -8.22, 30.1]], "relaxed_positions_A": [[-0.22, -8.02, 7.29], [-3.0, -3.13, 7.85], [4.96, -12.64, 8.23], [4.93, -10.37, 8.25], [-0.6, -6.99, 8.45], [7.07, -9.89, 8.42], [9.23, -9.16, 8.67], [0.23, -5.55, 8.33], [-0.17, -2.81, 9.27], [0.08, -7.75, 9.78], [2.27, -7.0, 9.31], [3.66, -10.17, 9.24], [-2.13, -6.59, 8.92], [-1.9, -4.18, 9.4], [-4.11, -4.79, 9.78], [7.51, -11.02, 10.4], [4.19, -9.66, 10.69], [-3.96, -7.1, 11.35], [-1.64, -7.68, 11.49], [-1.9, -5.08, 11.67], [7.29, -10.65, 11.95], [-4.17, -4.9, 12.02], [0.49, -3.97, 12.12], [6.63, -9.19, 12.23], [0.01, -6.52, 12.58], [6.27, -11.73, 12.61], [4.2, -10.76, 12.69], [-0.61, -5.01, 12.71], [-1.41, -1.64, 12.9], [1.71, -8.02, 13.1], [-2.7, -8.56, 13.3], [-4.33, -5.97, 13.97], [-0.98, -4.57, 14.22], [0.65, -1.98, 14.88], [-1.64, -2.53, 15.09], [1.94, -8.9, 15.28], [-3.96, -5.53, 15.48], [-2.5, -8.72, 15.49], [-0.44, -7.76, 15.58], [-3.34, -4.03, 15.61], [6.7, -10.31, 16.11], [-2.91, -6.58, 16.14], [-0.85, -5.62, 16.23], [0.61, -8.81, 16.25], [1.41, -5.44, 16.44], [4.99, -11.81, 16.64], [-0.65, -3.42, 16.84], [4.33, -9.76, 17.51], [0.98, -8.37, 17.76], [-0.65, -5.78, 18.42], [1.64, -6.32, 18.63], [4.77, -12.69, 18.82], [3.96, -9.32, 19.02], [-0.85, -3.58, 19.03], [-2.91, -2.61, 19.12], [-3.36, -7.82, 19.15], [-3.34, -5.17, 19.65], [-0.44, -1.44, 19.68], [7.55, -9.41, 19.77], [-3.96, -3.66, 19.79], [5.29, -9.23, 19.98], [-1.64, -6.67, 20.17], [0.65, -7.21, 20.38], [-0.98, -4.62, 21.05], [5.72, -12.16, 21.29], [7.35, -9.57, 21.96], [5.06, -10.11, 22.17], [-1.41, -7.55, 22.36], [-0.58, -4.18, 22.55], [0.87, -7.4, 22.56], [-3.77, -6.46, 22.66], [0.04, -2.68, 22.64], [9.97, -8.9, 22.99], [0.47, -5.24, 23.2], [-4.12, -4.31, 23.22], [-2.72, -7.48, 23.36], [-1.88, -4.08, 23.55], [-1.63, -1.52, 23.74], [6.08, -11.05, 23.89], [0.78, -8.45, 24.58], [-2.37, -7.04, 24.87], [-3.98, -4.44, 25.43], [-1.71, -4.94, 25.76], [-2.03, -2.49, 26.08], [0.48, -7.96, 26.09], [5.71, -11.21, 25.95], [0.25, -1.38, 25.42], [-0.08, -6.42, 26.27], [0.19, -3.67, 26.76], [6.02, -9.09, 26.43], [-2.7, -8.01, 26.91], [-0.51, -2.18, 26.64], [1.89, -7.75, 26.87], [1.74, -5.47, 27.21], [-2.75, -5.91, 27.38], [-0.2, -1.21, 27.88], [6.48, -8.02, 7.29], [-6.35, -12.07, 7.85], [1.61, -3.7, 8.23], [1.58, -1.43, 8.25], [6.11, -6.99, 8.45], [-6.34, -9.89, 8.42], [-4.18, -9.16, 8.67], [-3.12, -14.49, 8.33], [-3.52, -11.74, 9.27], [6.78, -7.75, 9.78], [-1.08, -15.94, 9.31], [0.31, -1.23, 9.24], [4.58, -6.59, 8.92], [-5.26, -13.12, 9.4], [2.59, -4.79, 9.78], [-5.9, -11.02, 10.4], [-9.22, -9.66, 10.69], [2.74, -7.1, 11.35], [5.07, -7.68, 11.49], [4.8, -5.08, 11.67], [-6.11, -10.65, 11.95], [2.54, -4.9, 12.02], [-2.87, -12.91, 12.12], [-6.78, -9.19, 12.23], [6.71, -6.52, 12.58], [2.91, -2.79, 12.61], [0.85, -1.82, 12.69], [-3.96, -13.95, 12.71], [-4.77, -10.58, 12.9], [8.41, -8.02, 13.1], [4.0, -8.56, 13.3], [2.37, -5.97, 13.97], [-4.33, -13.51, 14.22], [-2.7, -10.92, 14.88], [-4.99, -11.46, 15.09], [8.64, -8.9, 15.28], [2.74, -5.53, 15.48], [4.2, -8.72, 15.49], [6.27, -7.76, 15.58], [3.36, -4.03, 15.61], [-6.71, -10.31, 16.11], [3.79, -6.58, 16.14], [5.86, -5.62, 16.23], [7.32, -8.81, 16.25], [-1.94, -14.38, 16.44], [1.64, -2.87, 16.64], [-4.0, -12.36, 16.84], [-9.07, -9.76, 17.51], [7.69, -8.37, 17.76], [6.06, -5.78, 18.42], [-1.71, -15.26, 18.63], [1.41, -3.76, 18.82], [-9.44, -9.32, 19.02], [-4.2, -12.52, 19.03], [-6.27, -11.55, 19.12], [3.34, -7.82, 19.15], [3.36, -5.17, 19.65], [-3.79, -10.38, 19.68], [-5.86, -9.41, 19.77], [2.74, -3.66, 19.79], [-8.12, -9.23, 19.98], [5.06, -6.67, 20.17], [7.35, -7.21, 20.38], [-4.33, -13.56, 21.05], [2.37, -3.22, 21.29], [-6.06, -9.57, 21.96], [-8.35, -10.11, 22.17], [5.29, -7.55, 22.36], [-3.94, -13.15, 22.56], [7.6, -7.4, 22.54], [2.93, -6.37, 22.61], [-3.35, -11.64, 22.71], [-3.32, -8.99, 23.26], [-2.85, -14.18, 23.18], [2.52, -4.29, 23.27], [3.94, -7.45, 23.3], [-5.27, -13.14, 23.53], [-5.07, -10.45, 23.68], [-7.34, -11.06, 23.88], [7.68, -8.45, 24.52], [4.17, -7.1, 24.86], [2.7, -4.45, 25.58], [4.91, -5.04, 25.71], [-5.38, -11.39, 25.74], [7.15, -8.02, 25.98], [2.38, -2.2, 25.96], [-3.02, -10.22, 26.37], [6.55, -6.5, 26.02], [-3.42, -12.75, 26.66], [-7.37, -9.02, 26.61], [3.99, -8.24, 26.9], [-4.16, -11.29, 26.82], [8.41, -7.8, 26.97], [-1.83, -14.44, 27.11], [3.96, -6.03, 27.66], [-4.9, -10.92, 28.19], [-6.93, -8.02, 7.29], [0.35, -12.07, 7.85], [-1.75, -12.64, 8.23], [-1.77, -10.37, 8.25], [-7.3, -6.99, 8.45], [0.36, -9.89, 8.42], [2.53, -9.16, 8.67], [3.58, -14.49, 8.33], [3.18, -11.74, 9.27], [-6.63, -7.75, 9.78], [-4.43, -7.0, 9.31], [-3.04, -10.17, 9.24], [1.22, -15.53, 8.92], [1.45, -13.12, 9.4], [-0.76, -13.73, 9.78], [0.81, -11.02, 10.4], [-2.51, -9.66, 10.69], [-0.61, -16.04, 11.35], [-8.34, -7.68, 11.49], [1.45, -14.02, 11.67], [0.59, -10.65, 11.95], [-0.81, -13.84, 12.02], [3.84, -12.91, 12.12], [-0.07, -9.19, 12.23], [-6.7, -6.52, 12.58], [-0.44, -11.73, 12.61], [-2.5, -10.76, 12.69], [2.74, -13.95, 12.71], [1.94, -10.58, 12.9], [-4.99, -8.02, 13.1], [-9.41, -8.56, 13.3], [-0.98, -14.91, 13.97], [2.37, -13.51, 14.22], [4.0, -10.92, 14.88], [1.71, -11.46, 15.09], [-4.77, -8.9, 15.28], [-0.61, -14.47, 15.48], [-9.21, -8.72, 15.49], [-7.14, -7.76, 15.58], [0.01, -12.96, 15.61], [-0.01, -10.31, 16.11], [0.44, -15.52, 16.14], [2.5, -14.55, 16.23], [-6.09, -8.81, 16.25], [-5.29, -5.44, 16.44], [-1.71, -11.81, 16.64], [2.7, -12.36, 16.84], [-2.37, -9.76, 17.51], [-5.72, -8.37, 17.76], [2.7, -14.71, 18.42], [-5.06, -6.32, 18.63], [-1.94, -12.69, 18.82], [-2.74, -9.32, 19.02], [2.5, -12.52, 19.03], [0.44, -11.55, 19.12], [-0.01, -16.76, 19.15], [0.01, -14.1, 19.65], [2.91, -10.38, 19.68], [0.85, -9.41, 19.77], [-0.61, -12.6, 19.79], [-1.41, -9.23, 19.98], [1.71, -15.61, 20.17], [-6.06, -7.21, 20.38], [2.37, -13.56, 21.05], [-0.98, -12.16, 21.29], [0.65, -9.57, 21.96], [-1.64, -10.11, 22.17], [-8.12, -7.55, 22.36], [2.75, -13.11, 22.57], [-5.87, -7.35, 22.56], [-0.39, -15.28, 22.61], [3.33, -11.59, 22.64], [3.25, -8.9, 23.03], [3.86, -14.14, 23.16], [-0.81, -13.21, 23.3], [0.59, -16.38, 23.29], [1.47, -13.03, 23.62], [1.72, -10.43, 23.76], [-0.63, -11.0, 23.94], [-5.88, -8.44, 24.52], [0.83, -16.02, 24.85], [-0.76, -13.3, 25.57], [1.48, -13.97, 25.92], [1.27, -11.47, 26.34], [-6.27, -7.96, 26.03], [-0.97, -11.1, 26.0], [3.47, -10.25, 25.52], [-6.85, -6.43, 26.16], [3.61, -12.62, 26.65], [-0.59, -8.98, 26.79], [0.52, -17.14, 26.86], [2.84, -11.18, 26.71], [-4.87, -7.76, 26.85], [-4.93, -5.46, 27.03], [0.33, -14.99, 27.47], [3.31, -10.31, 28.0], [1.28, -14.93, 46.41], [-1.62, -3.76, 46.31], [3.3, -12.7, 45.94], [5.5, -10.46, 46.09], [3.44, -12.7, 42.98], [0.57, -10.47, 42.99], [5.65, -10.46, 42.99], [-2.25, -3.76, 42.84], [-4.44, -5.98, 39.88], [2.78, -12.72, 39.72], [-2.25, -3.79, 39.72], [-0.06, -10.53, 39.57], [-2.3, -3.74, 36.66], [4.93, -10.49, 36.51], [-0.1, -10.49, 36.51], [2.09, -12.76, 36.35], [-0.06, -15.06, 33.49], [-3.06, -3.76, 33.23], [1.97, -12.7, 33.32], [4.1, -10.49, 33.17], [2.0, -12.91, 30.28], [-0.4, -15.3, 30.18], [-5.86, -6.1, 30.56], [-4.11, -3.75, 29.58], [1.28, -10.46, 46.41], [8.44, -8.23, 46.31], [3.3, -8.23, 45.94], [5.5, -6.0, 46.09], [3.44, -8.23, 42.98], [0.57, -6.0, 42.99], [5.65, -5.99, 42.99], [7.8, -8.23, 42.84], [5.61, -10.45, 39.88], [2.78, -8.25, 39.72], [7.81, -8.26, 39.72], [-0.06, -6.06, 39.57], [7.76, -8.21, 36.66], [4.93, -6.02, 36.51], [-0.1, -6.02, 36.51], [2.09, -8.3, 36.35], [-0.12, -10.48, 33.46], [6.95, -8.2, 33.18], [2.04, -8.18, 33.27], [4.19, -6.0, 33.07], [1.89, -7.99, 30.25], [-0.65, -10.42, 30.07], [3.83, -10.42, 30.08], [6.07, -8.43, 29.75], [1.28, -5.99, 46.41], [-1.62, -12.7, 46.31], [3.3, -3.76, 45.94], [-4.56, -10.46, 46.09], [3.44, -3.76, 42.98], [0.57, -1.53, 42.99], [-4.4, -10.46, 42.99], [-2.25, -12.7, 42.84], [5.61, -5.98, 39.88], [2.78, -3.79, 39.72], [-2.25, -12.72, 39.72], [-0.06, -1.59, 39.57], [-2.3, -12.68, 36.66], [-5.13, -10.49, 36.51], [-0.1, -1.55, 36.51], [2.09, -3.83, 36.35], [-0.15, -5.97, 33.42], [-2.92, -12.81, 33.3], [2.08, -3.85, 33.26], [-5.81, -10.59, 33.18], [2.19, -3.74, 29.94], [-1.17, -5.78, 29.83], [4.39, -5.98, 29.8], [-3.1, -13.18, 29.96], [1.28, -1.53, 46.41], [-1.62, -8.23, 46.31], [-6.75, -8.23, 45.94], [-4.56, -6.0, 46.09], [-6.62, -8.23, 42.98], [0.57, -14.94, 42.99], [-4.4, -5.99, 42.99], [-2.25, -8.23, 42.84], [-4.44, -10.45, 39.88], [-7.28, -8.25, 39.72], [-2.25, -8.26, 39.72], [-0.06, -15.0, 39.57], [-2.3, -8.21, 36.66], [-5.13, -6.02, 36.51], [-0.1, -14.96, 36.51], [-7.97, -8.3, 36.35], [-0.11, -1.6, 33.42], [-2.92, -8.31, 33.37], [-8.0, -8.39, 33.32], [-5.88, -6.05, 33.38], [-7.76, -8.39, 30.18], [-1.09, -1.6, 30.14], [-5.51, -10.55, 30.08], [-3.57, -8.17, 30.09]], "largest_force_eV_per_A": 0.057}, "notes_on_the_results": {"warnings": ["In the slab of KErTe₂, the elements' potentials have shifted from the bulk's by amounts that differ by 0.31 eV, and their mean places its edges."]}, "run_times": ["structure search with the learned potential PET-MAD and D3 (384 atoms): 1,693 s on 16 vCPUs (AMD EPYC).", "r²SCAN+rVV10 potentials and edges of a bulk crystal in our DFT code, 2 runs (4 to 32 atoms): 7 to 22 s each on 16 vCPUs (AMD EPYC, Intel Xeon).", "HSE06 band edges of a bulk crystal in our DFT code (32 atoms): 7 s on 60 vCPUs (AMD EPYC).", "HSE06 band edges of a bulk crystal in our DFT code (4 atoms): 27 s on 16 vCPUs (AMD EPYC).", "r²SCAN+rVV10 relaxation of a slab in our DFT code (384 atoms): 1,208 s on 60 vCPUs (Intel Xeon).", "r²SCAN+rVV10 single point of a slab in our DFT code (384 atoms): 467 s on 60 vCPUs (Intel Xeon).", "r²SCAN+rVV10 relaxation of a slab in our DFT code, 2 runs (96 to 288 atoms): 348 to 398 s each on 16 vCPUs (Intel Xeon).", "r²SCAN+rVV10 single point of a slab in our DFT code, 2 runs (96 to 288 atoms): 56 to 249 s each on 16 vCPUs (Intel Xeon)."]}